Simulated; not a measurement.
{"material": "Pnma SrIn₂O₄(001) on R-3m AgInO₂(01-12)", "family": "junctions of semiconductors and insulators", "design": {"substrate": "AgInO2", "film": "SrIn2O4", "fit": 1}, "method": "One abrupt interface between two stoichiometric slabs in vacuum, at 0 K, with the film strained to the substrate. Indices are on the axes of each space group's standard setting. Each crystal was relaxed beforehand in r²SCAN+rVV10 in VASP. The learned potential PET-MAD ranked its faces and endings, and with D3 chose the arrangement, and but for magnetic metals and some other magnets set the film's thinning and inner displacements and each slab's far face, which DFT holds as they are. r²SCAN+rVV10 in our DFT code (PAW, 480 eV, dipole correction) relaxed up to 6 Å on each side of the interface, and the same atoms of each slab alone, for up to three pairs of endings. The values are those of the pair with the highest work of separation less the cost of its two cuts, which is the potential's less what the bare slabs gain in DFT. Band edges are those of the unstrained bulk crystals in HSE06, plus any spin–orbit shift from r²SCAN in VASP, lined up by the atoms' potentials in each slab's middle, and followed to the interface along any field there.", "check_against_measurements": {"summary": "The valence offsets were compared with published measurements on 103 pairs, whatever face was measured, and the conduction offsets on 40, many of them derived from measured gaps. They were 0.91 and 0.93 eV off (root mean square). Half of the valence offsets were within 0.38 eV, but 19 missed by over 1 eV, and the worst by 3.9 eV. Sorted afterwards, those with a face that is said to be made neutral by a partly filled plane, or with a warning of a field, did no better than predicting no change, and those with a gap of over 6 eV were about 1.2 eV off. The work and the dipole are unchecked. About a fifth of the library was added after this comparison: most of its magnets, ordered alloys and semimetals, every crystal of over 24 atoms, and those with Pr, Nd or a noble gas.", "properties": {"valence offset": {"bar": "missed, with a mean error in a change of 0.92 eV, against a bar of 0.35 and 1.76 for predicting no change", "least_change_taken_as_resolved": "0.95 eV"}, "conduction offset": {"bar": "missed, with a mean error in a change of 0.70 eV, against a bar of 0.35 and 1.42 for predicting no change", "least_change_taken_as_resolved": "0.95 eV"}}}, "known_limit": "Our DFT code often warns that a k-mesh, which is shifted off Γ, lacks the crystal's symmetry. For 107 bulk crystals with that warning, the HSE06 gaps were within 0.1 eV of VASP's. Its effect on the slabs is untested.", "warnings": ["Only those faces of SrIn₂O₄ that have small cells were tried, so it may have one of lower energy.", "Nothing tests how far the two crystals would react in time, or whether this interface could be grown. Other faces, endings or oxygen contents can give very different values."], "substrate": {"formula": "AgInO2", "space_group": "R-3m", "lattice_lengths_A": [3.275, 3.275, 18.912], "face": "(01-12)", "cells_in_the_ending": 1, "outer_planes_before_relaxing": "O, AgIn at 0.6 Å, O at 1.2 Å, O at 2.7 Å", "on_the_relaxed_bare_face": "each element's outermost atom lies at a depth of 0.0 Å for O, 0.6 Å for In and 0.7 Å for Ag", "hse06_gap_eV": 1.62, "r2scan_rvv10_gap_without_spin_orbit_coupling_eV": 0.7, "spin_orbit_coupling_included": true, "bare_ionisation_energy_eV": 6.28, "bare_electron_affinity_eV": 4.67}, "film": {"formula": "SrIn2O4", "space_group": "Pnma", "lattice_lengths_A": [9.829, 3.275, 11.516], "face": "(001)", "cells_in_the_ending": 1, "outer_planes_before_relaxing": "O, SrO at 0.7 Å, In₂ at 1.3 Å, O at 1.6 Å", "on_the_relaxed_bare_face": "each element's outermost atom lies at a depth of 0.0 Å for O, 0.7 Å for Sr and 1.0 Å for In", "note": "The lattice lengths are the unstrained crystal's, and the bare levels the strained film's.", "hse06_gap_eV": 3.49, "r2scan_rvv10_gap_without_spin_orbit_coupling_eV": 2.58, "spin_orbit_coupling_included": true, "bare_ionisation_energy_eV": 6.79, "bare_electron_affinity_eV": 3.3}, "fit": "2 cells of SrIn₂O₄(001) on 3 of AgInO₂(01-12), with [010] along [01-1-1], in 64.7 Å² and 220 atoms; the film is strained by +0.5% and +0.0% in the plane and −0.1% along its normal", "values": {"valence_offset_eV": -0.75, "conduction_offset_eV": 1.12, "work_of_separation_J_per_m2": 1.26, "shortest_distance_across_A": 2.07, "interface_dipole_eV": -0.24, "alignment": "straddling (type I), with the lower conduction edge in AgInO₂ and the higher valence edge in AgInO₂"}, "standard_errors": {}, "definitions": {"valence_offset_eV": "The film's valence edge less the substrate's.", "conduction_offset_eV": "The film's conduction edge less the substrate's.", "work_of_separation_J_per_m2": "The energy to part the interface into two relaxed slabs, with the film still strained.", "shortest_distance_across_A": "The shortest distance between an atom of the substrate and one of the film.", "interface_dipole_eV": "How far joining raises the film's levels against the substrate's, from where a common vacuum level puts them."}, "search": ["the learned potential PET-MAD, with D3's dispersion, relaxed 32 placings, and has a work of separation of 1.27 J/m² for this one", "AgInO₂ ends, before relaxing and in one cell of its face, in O, AgIn at 0.6 Å, O at 1.2 Å, O at 2.7 Å", "SrIn₂O₄ ends, before relaxing and in one cell of its face, in O, SrO at 0.7 Å, In₂ at 1.3 Å, O at 1.6 Å"], "other_endings": [], "bonding": "shortest distance across 2.07 Å (O–In, the film's atom first); contacts within 1.17 times their covalent radii and 0.7 Å of both atoms' shortest: O–In 3.1 per nm² at 2.07–2.28 Å, In–O 1.5 per nm² at 2.23 Å, Sr–O 1.5 per nm² at 2.52 Å, Sr–Ag 1.5 per nm² at 3.12 Å, In–Ag 1.5 per nm² at 3.14 Å", "structure": {"cell_A": [[0.0, 6.582, 0.0], [-9.826, 0.0, 0.0], [0.0, 0.0, 60.48]], "symbols": "O Ag In O O Ag In O O Ag In O O Ag In O O Ag In O O Ag In O O Ag In O O Ag In O O Ag In O O Ag In O O Ag In O O Ag In O O Ag In O O Ag In O O Ag In O O Ag In O O Ag In O O Ag In O O Ag In O O Ag In O O Ag In O O Ag In O O Ag In O O Ag In O O Ag In O O Ag In O O Ag In O O O Sr In In O O O O In In Sr O O O O Sr In In O O O O In In Sr O O O O Sr In In O O O O In In Sr O O O O Sr In In O O O O In In Sr O O O O Sr In In O O O O In In Sr O O O O Sr In In O O O O In In Sr O O O O Sr In In O O O O In In Sr O O O O Sr In In O O O O In In Sr O O", "substrate_atoms": 108, "positions_from_the_learned_potential_A": [[-6.55, 2.05, 7.19], [-6.55, 0.08, 7.88], [-4.91, 3.17, 7.82], [-6.55, 4.59, 8.29], [-4.91, 2.88, 9.96], [-4.91, 0.89, 10.54], [-6.55, 4.2, 10.46], [-4.91, 5.47, 11.07], [-6.55, 3.68, 12.59], [-6.55, 1.69, 13.18], [-4.91, 4.98, 13.18], [-6.55, 6.29, 13.78], [-4.91, 4.49, 15.3], [-4.91, 2.51, 15.9], [-6.55, 5.8, 15.9], [-4.91, 0.52, 16.5], [-6.55, 5.31, 18.02], [-6.55, 3.32, 18.62], [-4.91, 0.03, 18.62], [-6.55, 1.33, 19.21], [-4.91, 6.12, 20.74], [-4.91, 4.14, 21.33], [-6.55, 0.85, 21.33], [-4.91, 2.15, 21.93], [-6.55, 0.36, 23.46], [-6.55, 4.95, 24.05], [-4.91, 1.66, 24.05], [-6.55, 2.96, 24.65], [-4.9, 1.2, 26.17], [-4.86, 5.77, 26.67], [-6.54, 2.47, 26.76], [-4.94, 3.81, 27.32], [-6.56, 2.05, 28.97], [-6.57, 6.49, 28.93], [-4.88, 3.49, 29.46], [-6.71, 4.65, 30.0], [-3.28, 2.05, 7.19], [-3.27, 0.08, 7.88], [-1.64, 3.17, 7.82], [-3.28, 4.59, 8.29], [-1.64, 2.88, 9.96], [-1.64, 0.89, 10.54], [-3.28, 4.2, 10.46], [-1.64, 5.47, 11.07], [-3.28, 3.68, 12.59], [-3.28, 1.69, 13.18], [-1.64, 4.98, 13.18], [-3.28, 6.29, 13.78], [-1.64, 4.49, 15.3], [-1.64, 2.51, 15.9], [-3.28, 5.8, 15.9], [-1.64, 0.52, 16.5], [-3.28, 5.31, 18.02], [-3.28, 3.32, 18.62], [-1.64, 0.03, 18.62], [-3.28, 1.33, 19.21], [-1.64, 6.12, 20.74], [-1.64, 4.14, 21.33], [-3.28, 0.85, 21.33], [-1.64, 2.15, 21.93], [-3.28, 0.36, 23.46], [-3.28, 4.95, 24.05], [-1.64, 1.66, 24.05], [-3.28, 2.96, 24.65], [-1.66, 1.13, 26.16], [-1.66, 5.73, 26.83], [-3.26, 2.52, 26.77], [-1.57, 3.72, 27.42], [-3.34, 2.04, 28.84], [-3.2, 0.0, 29.24], [-1.66, 3.14, 29.59], [-3.1, 4.65, 29.92], [-0.0, 2.05, 7.19], [-9.83, 0.08, 7.88], [-8.19, 3.17, 7.82], [-0.0, 4.59, 8.29], [-8.19, 2.88, 9.96], [-8.19, 0.89, 10.54], [-9.83, 4.2, 10.46], [-8.19, 5.47, 11.07], [-9.83, 3.68, 12.59], [-9.83, 1.69, 13.18], [-8.19, 4.98, 13.18], [0.0, 6.29, 13.78], [-8.19, 4.49, 15.3], [-8.19, 2.51, 15.9], [-9.83, 5.8, 15.9], [-8.19, 0.52, 16.5], [-9.83, 5.31, 18.02], [-9.83, 3.32, 18.62], [-8.19, 0.03, 18.62], [-9.83, 1.33, 19.21], [-8.19, 6.12, 20.74], [-8.19, 4.14, 21.33], [-9.83, 0.85, 21.33], [-8.19, 2.15, 21.93], [-9.83, 0.36, 23.46], [0.0, 4.95, 24.05], [-8.19, 1.66, 24.05], [-9.83, 2.96, 24.65], [-8.18, 1.16, 26.17], [-8.24, 5.72, 26.63], [-0.03, 2.39, 26.76], [-8.23, 3.74, 27.25], [-9.79, 1.86, 28.92], [-0.06, 6.38, 29.47], [-8.23, 3.34, 29.32], [-9.8, 4.36, 30.26], [-9.45, 0.56, 53.29], [-6.5, 2.21, 52.68], [-1.85, 0.56, 52.55], [-5.34, 0.56, 52.19], [-8.62, 2.2, 52.32], [-3.75, 2.2, 52.1], [-0.85, 2.2, 51.09], [-8.17, 0.56, 50.7], [-5.14, 0.56, 50.09], [-0.27, 0.56, 49.72], [-3.71, 2.21, 49.72], [-6.96, 2.21, 49.26], [-2.41, 0.56, 49.08], [-9.57, 2.2, 48.44], [-4.64, 2.21, 47.73], [-7.3, 0.56, 47.15], [-2.01, 2.2, 46.98], [-8.64, 2.2, 46.51], [-5.21, 0.56, 46.46], [-0.29, 0.55, 46.09], [-3.23, 0.57, 45.47], [-5.61, 2.2, 44.99], [-8.55, 2.22, 44.37], [-3.63, 2.22, 44.01], [-0.2, 0.57, 43.95], [-6.82, 0.57, 43.48], [-1.54, 2.21, 43.31], [-4.2, 0.57, 42.73], [-9.12, 0.57, 41.98], [-6.45, 2.21, 41.4], [-1.91, 0.57, 41.23], [-5.11, 0.57, 40.76], [-8.54, 2.22, 40.71], [-3.63, 2.22, 40.34], [-0.69, 2.2, 39.72], [-8.14, 0.57, 39.24], [-5.21, 0.56, 38.62], [-0.3, 0.56, 38.25], [-3.73, 2.2, 38.2], [-6.93, 2.2, 37.73], [-2.38, 0.56, 37.56], [-9.55, 2.2, 36.98], [-4.69, 2.2, 36.3], [-7.33, 0.54, 35.68], [-2.0, 2.24, 35.55], [-8.62, 2.21, 35.0], [-5.21, 0.51, 35.02], [-0.25, 0.66, 34.6], [-3.23, 0.65, 34.15], [-5.79, 2.08, 33.65], [-8.69, 2.2, 32.51], [-3.67, 1.96, 32.57], [-0.37, 0.65, 32.48], [-6.71, 0.52, 32.0], [-1.62, 2.29, 31.71], [-4.39, 0.38, 31.36], [-9.45, 3.85, 53.29], [-6.5, 5.5, 52.68], [-1.85, 3.85, 52.55], [-5.34, 3.85, 52.19], [-8.62, 5.49, 52.32], [-3.75, 5.49, 52.1], [-0.85, 5.49, 51.09], [-8.17, 3.85, 50.7], [-5.14, 3.85, 50.09], [-0.27, 3.85, 49.72], [-3.71, 5.5, 49.72], [-6.96, 5.5, 49.26], [-2.41, 3.85, 49.08], [-9.57, 5.49, 48.44], [-4.64, 5.5, 47.73], [-7.3, 3.85, 47.15], [-2.01, 5.49, 46.98], [-8.64, 5.49, 46.51], [-5.21, 3.85, 46.46], [-0.29, 3.84, 46.09], [-3.23, 3.86, 45.47], [-5.61, 5.49, 44.99], [-8.55, 5.51, 44.37], [-3.63, 5.51, 44.01], [-0.2, 3.86, 43.95], [-6.82, 3.86, 43.48], [-1.54, 5.5, 43.31], [-4.2, 3.86, 42.73], [-9.12, 3.86, 41.98], [-6.45, 5.5, 41.4], [-1.91, 3.86, 41.23], [-5.11, 3.86, 40.76], [-8.54, 5.51, 40.71], [-3.63, 5.51, 40.34], [-0.69, 5.49, 39.72], [-8.14, 3.86, 39.24], [-5.21, 3.85, 38.62], [-0.3, 3.85, 38.25], [-3.73, 5.49, 38.2], [-6.93, 5.5, 37.73], [-2.38, 3.85, 37.56], [-9.55, 5.5, 36.98], [-4.65, 5.45, 36.26], [-7.32, 3.86, 35.54], [-2.05, 5.51, 35.32], [-8.67, 5.53, 34.99], [-5.17, 3.8, 34.98], [-0.22, 3.83, 34.54], [-3.27, 3.76, 33.92], [-5.6, 5.47, 33.56], [-8.62, 5.63, 32.76], [-3.71, 5.2, 32.24], [-0.34, 3.95, 32.42], [-6.91, 3.86, 32.37], [-1.64, 5.59, 32.41], [-4.73, 3.41, 31.53]], "relaxed_positions_A": [[-6.55, 2.05, 7.19], [-6.55, 0.08, 7.88], [-4.91, 3.17, 7.82], [-6.55, 4.59, 8.29], [-4.91, 2.88, 9.96], [-4.91, 0.89, 10.54], [-6.55, 4.2, 10.46], [-4.91, 5.47, 11.07], [-6.55, 3.68, 12.59], [-6.55, 1.69, 13.18], [-4.91, 4.98, 13.18], [-6.55, 6.29, 13.78], [-4.91, 4.49, 15.3], [-4.91, 2.51, 15.9], [-6.55, 5.8, 15.9], [-4.91, 0.52, 16.5], [-6.55, 5.31, 18.02], [-6.55, 3.32, 18.62], [-4.91, 0.03, 18.62], [-6.55, 1.33, 19.21], [-4.91, 6.12, 20.74], [-4.91, 4.14, 21.33], [-6.55, 0.85, 21.33], [-4.91, 2.15, 21.93], [-6.55, 0.36, 23.46], [-6.55, 4.95, 24.05], [-4.91, 1.66, 24.05], [-6.55, 2.96, 24.65], [-4.91, 1.2, 26.16], [-4.87, 5.78, 26.69], [-6.54, 2.48, 26.77], [-4.93, 3.81, 27.32], [-6.56, 2.04, 28.95], [-6.6, 6.49, 28.97], [-4.87, 3.49, 29.47], [-6.71, 4.64, 29.99], [-3.28, 2.05, 7.19], [-3.27, 0.08, 7.88], [-1.64, 3.17, 7.82], [-3.28, 4.59, 8.29], [-1.64, 2.88, 9.96], [-1.64, 0.89, 10.54], [-3.28, 4.2, 10.46], [-1.64, 5.47, 11.07], [-3.28, 3.68, 12.59], [-3.28, 1.69, 13.18], [-1.64, 4.98, 13.18], [-3.28, 6.29, 13.78], [-1.64, 4.49, 15.3], [-1.64, 2.51, 15.9], [-3.28, 5.8, 15.9], [-1.64, 0.52, 16.5], [-3.28, 5.31, 18.02], [-3.28, 3.32, 18.62], [-1.64, 0.03, 18.62], [-3.28, 1.33, 19.21], [-1.64, 6.12, 20.74], [-1.64, 4.14, 21.33], [-3.28, 0.85, 21.33], [-1.64, 2.15, 21.93], [-3.28, 0.36, 23.46], [-3.28, 4.95, 24.05], [-1.64, 1.66, 24.05], [-3.28, 2.96, 24.65], [-1.66, 1.13, 26.15], [-1.64, 5.72, 26.81], [-3.26, 2.5, 26.77], [-1.57, 3.71, 27.41], [-3.33, 2.04, 28.84], [-3.19, 0.0, 29.24], [-1.66, 3.15, 29.59], [-3.1, 4.65, 29.93], [-0.0, 2.05, 7.19], [-9.83, 0.08, 7.88], [-8.19, 3.17, 7.82], [0.0, 4.59, 8.29], [-8.19, 2.88, 9.96], [-8.19, 0.89, 10.54], [-9.83, 4.2, 10.46], [-8.19, 5.47, 11.07], [-9.83, 3.68, 12.59], [-9.83, 1.69, 13.18], [-8.19, 4.98, 13.18], [0.0, 6.29, 13.78], [-8.19, 4.49, 15.3], [-8.19, 2.51, 15.9], [-9.83, 5.8, 15.9], [-8.19, 0.52, 16.5], [-9.83, 5.31, 18.02], [-9.83, 3.32, 18.62], [-8.19, 0.03, 18.62], [-9.83, 1.33, 19.21], [-8.19, 6.12, 20.74], [-8.19, 4.14, 21.33], [-9.83, 0.85, 21.33], [-8.19, 2.15, 21.93], [-9.83, 0.36, 23.46], [0.0, 4.95, 24.05], [-8.19, 1.66, 24.05], [-9.83, 2.96, 24.65], [-8.17, 1.16, 26.17], [-8.24, 5.72, 26.64], [-0.03, 2.39, 26.77], [-8.23, 3.74, 27.27], [-9.8, 1.85, 28.92], [-0.06, 6.38, 29.48], [-8.23, 3.32, 29.33], [-9.8, 4.36, 30.25], [-9.45, 0.56, 53.3], [-6.5, 2.21, 52.68], [-1.85, 0.56, 52.55], [-5.34, 0.56, 52.19], [-8.62, 2.2, 52.32], [-3.75, 2.21, 52.1], [-0.85, 2.21, 51.09], [-8.17, 0.56, 50.71], [-5.14, 0.56, 50.1], [-0.27, 0.56, 49.72], [-3.71, 2.21, 49.72], [-6.96, 2.21, 49.26], [-2.41, 0.56, 49.08], [-9.57, 2.21, 48.44], [-4.64, 2.21, 47.73], [-7.3, 0.56, 47.16], [-2.01, 2.2, 46.99], [-8.64, 2.2, 46.51], [-5.21, 0.56, 46.46], [-0.29, 0.56, 46.1], [-3.23, 0.57, 45.48], [-5.61, 2.21, 44.99], [-8.55, 2.22, 44.37], [-3.63, 2.22, 44.01], [-0.2, 0.57, 43.96], [-6.82, 0.57, 43.48], [-1.54, 2.21, 43.31], [-4.2, 0.57, 42.73], [-9.12, 0.57, 41.98], [-6.45, 2.21, 41.4], [-1.91, 0.57, 41.23], [-5.11, 0.57, 40.76], [-8.54, 2.22, 40.71], [-3.63, 2.22, 40.35], [-0.69, 2.2, 39.72], [-8.14, 0.57, 39.24], [-5.21, 0.56, 38.62], [-0.3, 0.56, 38.26], [-3.73, 2.21, 38.2], [-6.93, 2.21, 37.73], [-2.38, 0.56, 37.56], [-9.55, 2.21, 36.98], [-4.68, 2.2, 36.29], [-7.34, 0.55, 35.68], [-2.01, 2.24, 35.56], [-8.63, 2.21, 35.02], [-5.21, 0.52, 35.02], [-0.26, 0.66, 34.6], [-3.23, 0.65, 34.15], [-5.79, 2.1, 33.67], [-8.69, 2.2, 32.48], [-3.66, 1.97, 32.57], [-0.38, 0.65, 32.48], [-6.72, 0.53, 32.02], [-1.62, 2.3, 31.7], [-4.4, 0.39, 31.38], [-9.45, 3.85, 53.3], [-6.5, 5.5, 52.68], [-1.85, 3.85, 52.55], [-5.34, 3.85, 52.19], [-8.62, 5.5, 52.32], [-3.75, 5.5, 52.1], [-0.85, 5.5, 51.09], [-8.17, 3.85, 50.71], [-5.14, 3.85, 50.1], [-0.27, 3.85, 49.72], [-3.71, 5.5, 49.72], [-6.96, 5.5, 49.26], [-2.41, 3.85, 49.08], [-9.57, 5.5, 48.44], [-4.64, 5.5, 47.73], [-7.3, 3.85, 47.16], [-2.01, 5.5, 46.99], [-8.64, 5.5, 46.51], [-5.21, 3.85, 46.46], [-0.29, 3.85, 46.1], [-3.23, 3.86, 45.48], [-5.61, 5.5, 44.99], [-8.55, 5.51, 44.37], [-3.63, 5.51, 44.01], [-0.2, 3.86, 43.96], [-6.82, 3.87, 43.48], [-1.54, 5.5, 43.31], [-4.2, 3.86, 42.73], [-9.12, 3.86, 41.98], [-6.45, 5.5, 41.4], [-1.91, 3.86, 41.23], [-5.11, 3.86, 40.76], [-8.54, 5.51, 40.71], [-3.63, 5.51, 40.35], [-0.69, 5.49, 39.72], [-8.14, 3.86, 39.24], [-5.21, 3.85, 38.62], [-0.3, 3.85, 38.26], [-3.73, 5.5, 38.2], [-6.93, 5.5, 37.73], [-2.38, 3.85, 37.56], [-9.55, 5.5, 36.98], [-4.64, 5.45, 36.26], [-7.32, 3.87, 35.55], [-2.06, 5.5, 35.33], [-8.67, 5.53, 35.0], [-5.17, 3.81, 34.99], [-0.22, 3.82, 34.54], [-3.26, 3.76, 33.92], [-5.6, 5.47, 33.57], [-8.63, 5.63, 32.77], [-3.7, 5.22, 32.25], [-0.34, 3.95, 32.41], [-6.91, 3.87, 32.38], [-1.63, 5.59, 32.41], [-4.73, 3.42, 31.53]], "largest_force_eV_per_A": 0.057}, "run_times": ["structure search with the learned potential PET-MAD and D3 (220 atoms): 382 s on 16 vCPUs (AMD EPYC).", "r²SCAN+rVV10 potentials and edges of a bulk crystal in our DFT code, 2 runs (4 to 28 atoms): 7 to 10 s each on 16 vCPUs (AMD EPYC, Intel Xeon).", "HSE06 band edges of a bulk crystal in our DFT code (4 atoms): 6 s on 16 vCPUs (AMD EPYC).", "HSE06 band edges of a bulk crystal in our DFT code (28 atoms): 8 s on 60 vCPUs (AMD EPYC).", "r²SCAN+rVV10 relaxation of a slab in our DFT code, 3 runs (108 to 220 atoms): 132 to 785 s each on 16 vCPUs (AMD EPYC).", "r²SCAN+rVV10 single point of a slab in our DFT code, 3 runs (108 to 220 atoms): 40 to 325 s each on 16 vCPUs (AMD EPYC)."]}